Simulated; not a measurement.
{"property": "nucleation of a metal on a surface: a small cluster, flat against heaped", "metal": "Ta", "atoms": 2, "substrate": "TiN(111), with a full layer of O in the places of the next N", "series": ["Ta clusters on TiN(111), with a full layer of O in the places of the next N, by the number of atoms", "Clusters of 2 atoms on TiN(111), with a full layer of O in the places of the next N, by the metal", "Clusters of 2 Ta atoms, by the substrate"], "slab": "The slab was cut from the bulk crystal, with 7 atomic layers, of which 4 are Ti. The lowest 3 are held at the bulk's places. A held layer of O covers its back. Its cell has 108 atoms. The full, ordered layer is an idealised ending.", "method": "Plane-wave PAW DFT, with a dipole correction, a 3×3 k-mesh and 0.15 eV of Gaussian smearing, from which the energies are extrapolated to none. r²SCAN+rVV10 (cutoff 570 eV) chose the structures. RPBE (510 eV) and PBEsol (510 eV) relaxed those again wherever they give a value, with no wider search. All are on r²SCAN+rVV10's lattice. In the DFT code each final energy had a search for lower electronic states with collinear spins, which doesn't try every magnetic order. There is no spin–orbit, zero-point or thermal term, and no vibrations were calculated. The free atom is in each method's lowest state, which needn't be the real atom's.", "search": "The learned potentials PET-MAD-S v1.6.0 and PET-OMat-S v1.0.0 (with D3) and a third one relaxed 350 random, grown and altered starts, and any that split or came within 4.3 Å of its periodic image was dropped. r²SCAN+rVV10 at 450 eV on a 2×2 k-mesh shifted off Γ began to relax 16 of their low structures, and went on with 8, of which 7 had the full settings. A potential also chose some of the relaxations' steps, but every structure here ends on DFT's own forces (at most 0.06 eV/Å, or 0.08 in the other relaxed methods).", "definitions": "A cluster is heaped if an atom sits on top of others, or stands over 1.2 Å above one and clearly further from the slab, so an upright one counts. Any other is called flat, and can be tilted, puckered or even three-dimensional. Either may be a saddle. One under which a bond of the slab has parted counts apart, as reacted. Reactions, alloying and defects weren't searched for. But for their difference, the energies are of the lower of flat and heaped, and a positive binding is a gain.", "known_errors": "This method missed our own marks against measurements. In r²SCAN+rVV10, dimers' binding on metals had a median error of 47% (0.09 eV; always guessing the measured median gives 34%), too strong in 6 of 14, with the right sign in 10 of 11 changes over 0.1 eV. Lone atoms' binding, nearly all on metals, had a median error of 26% (0.53 eV; always guessing the measured median gives 15%), too strong in 21 of 26, with the right sign in 48 of 62 changes over 0.1 eV. Whether the flat cluster of six is the lower gave the observed wetting in 50 of 59 pairs, and wrongly said 'wets' in 9 and 'does not wet' in 0, while guessing that metals alone are wetted gets 50. No nitride, silica or passivated face was among these. A search of twice the effort from another seed, on 25 random pairs of this sort, ended over 0.1 eV lower for 8 of 129 structures and as much higher for 1 (by at most 1.2 eV, or 11% of that one's binding against free atoms). It found 6 forms that the first hadn't, and missed 3. With a denser mesh (and a metal one layer thicker) or a wider sheet, the binding per atom of 12 clusters of four against free atoms moved by at most 0.09 eV (2%). Heaped less flat moved by at most 0.11 eV (10% of its mean size), but for one case whose new search missed the lowest heap, by 2.0 eV.", "doubts": ["Some of these results are doubtful; see the notes after them."], "energies_eV": {"heaped less flat, for the whole cluster (positive if flat is lower)": {"r²SCAN+rVV10": 1.25, "RPBE": 0.81, "PBEsol": 1.29}, "binding per atom, against lone adatoms": {"r²SCAN+rVV10": -0.82, "RPBE": -0.94, "PBEsol": -1.15}, "binding of the last atom, against a lone adatom": {"r²SCAN+rVV10": -1.65, "RPBE": -1.88, "PBEsol": -2.29}, "energy per atom over the bulk metal": {"r²SCAN+rVV10": 3.3, "RPBE": 3.14, "PBEsol": 3.3}, "binding per atom, against free atoms": {"r²SCAN+rVV10": 5.0, "RPBE": 4.34, "PBEsol": 5.63}}, "agreement_on_the_sign": {"heaped less flat, for the whole cluster (positive if flat is lower)": "all 3 methods agree", "binding per atom, against lone adatoms": "all 3 methods agree"}, "changes_of_form": ["The methods' values for the heaped cluster are of unlike magnetic states, whose atoms' moments sum to 2.8 μB in r²SCAN+rVV10, 4.2 μB in RPBE and 0.0 μB in PBEsol."], "reacted_over_the_lowest_intact_in_r²SCAN+rVV10_eV": -3.55, "structures_in_r²SCAN+rVV10": {"surface_cell_ang": [[10.35, 0.0], [-5.17, 8.96]], "flat": {"shape": "a line", "raised_atoms": 0, "distances_between_neighbours_ang": [2.42], "each_atom's_nearest_in_the_slab_ang": ["O 1.93", "O 2.01, O 2.01"], "heights_over_the_clean_slab's_highest_atom_but_H_ang": [1.97, 1.36], "largest_move_of_a_slab_atom_but_H_ang": 0.22, "bader_charge_e": 1.83, "atoms'_Hirshfeld_moments_muB": [0.9, -0.2], "moment_of_the_cell_muB": 0.8, "work_function_eV": 3.89, "binding_within_the_cluster_lifted_off_and_frozen_eV": 3.68, "binding_of_that_frozen_cluster_to_the_slab_eV": 6.33, "distance_to_its_periodic_image_ang": 8.0, "atoms_from_its_middle_ang": ["Ta -0.59 -1.01 0.31", "Ta 0.59 1.01 -0.31"], "nearest_slab_atoms_ang": ["O -0.91 -1.57 -1.51", "O -0.90 1.64 -1.50", "O 1.87 0.04 -1.50", "O 1.69 2.92 -1.56", "Ti -0.01 -0.01 -2.57", "Ti 0.01 3.07 -2.70", "Ti 2.65 1.54 -2.70"]}, "heaped": {"shape": "a line", "raised_atoms": 1, "distances_between_neighbours_ang": [2.49], "each_atom's_nearest_in_the_slab_ang": ["O 3.82", "O 1.97, O 1.97, O 2.01"], "heights_over_the_clean_slab's_highest_atom_but_H_ang": [3.67, 1.18], "largest_move_of_a_slab_atom_but_H_ang": 0.23, "bader_charge_e": 1.67, "atoms'_Hirshfeld_moments_muB": [2.4, 0.4], "moment_of_the_cell_muB": 2.9, "work_function_eV": 3.73, "binding_within_the_cluster_lifted_off_and_frozen_eV": 3.45, "binding_of_that_frozen_cluster_to_the_slab_eV": 5.3, "distance_to_its_periodic_image_ang": 10.3, "atoms_from_its_middle_ang": ["Ta 0.03 -0.06 1.24", "Ta -0.03 0.06 -1.24"], "nearest_slab_atoms_ang": ["O -1.76 0.03 -2.19", "O 0.86 1.54 -2.19", "O 0.84 -1.46 -2.22", "Ti -0.91 1.58 -3.48", "Ti 1.77 0.03 -3.47", "Ti -0.91 -1.52 -3.47", "N -0.02 0.03 -4.60"]}, "reacted": {"shape": "a line", "distances_between_neighbours_ang": [2.88], "each_atom's_nearest_in_the_slab_ang": ["O 1.92, O 1.94, O 1.99", "O 1.92, O 1.94, O 1.99"], "heights_over_the_clean_slab's_highest_atom_but_H_ang": [1.15, 1.15], "slab_bonds_parted": {"O–Ti": 3}, "largest_move_of_a_slab_atom_but_H_ang": 2.44, "bader_charge_e": 3.03, "atoms'_Hirshfeld_moments_muB": [0.0, 0.0], "moment_of_the_cell_muB": 0.0, "work_function_eV": 4.06, "distance_to_its_periodic_image_ang": 8.0, "atoms_from_its_middle_ang": ["Ta 0.00 1.44 0.00", "Ta 0.00 -1.44 0.00"], "nearest_slab_atoms_ang": ["O 0.33 0.00 1.22", "O -1.71 1.57 -0.91", "O -1.71 -1.57 -0.91", "O 0.84 2.99 -0.92", "O 0.84 -2.99 -0.92", "Ti -0.78 0.00 -2.12", "Ti 1.74 -1.52 -2.17", "Ti 1.74 1.51 -2.17", "Ti -0.89 3.04 -2.21", "Ti -0.89 -3.04 -2.21", "N 0.01 -1.51 -3.36", "N 0.01 1.50 -3.36"]}}, "lone_adatom": {"binding_against_the_free_atom_eV": {"r²SCAN+rVV10": 5.83, "RPBE": 5.28, "PBEsol": 6.78}, "in_r²SCAN+rVV10": {"each_atom's_nearest_in_the_slab_ang": ["O 1.94, O 1.94, O 1.94"], "heights_over_the_clean_slab's_highest_atom_but_H_ang": [1.0], "largest_move_of_a_slab_atom_but_H_ang": 0.29, "bader_charge_e": 1.64, "atoms'_Hirshfeld_moments_muB": [0.4], "moment_of_the_cell_muB": 0.4, "work_function_eV": 4.44}}, "free_atom's_unpaired_electrons": {"r²SCAN+rVV10": 3.0, "RPBE": 3.0, "PBEsol": 3.0}, "bulk_metal_cohesive_energy_eV": {"r²SCAN+rVV10": 8.3, "RPBE": 7.48, "PBEsol": 8.93}, "clean_slab_in_r²SCAN+rVV10": {"work_function_eV": 5.64}, "notes_on_the_results": {"doubts": ["With 2 Ta a reacted structure lies lower in r²SCAN+rVV10, so the intact ones that the energies use are only metastable."]}, "run_times": ["relaxations with a learned potential, and not DFT, 6 runs (109 to 110 atoms): 1 to 9 s each on one shared H100.", "search for a cluster's structures on the learned potential PET-MAD-S v1.6.0, 2 runs (109 to 110 atoms): 189 to 431 s each on 8 vCPUs (AMD EPYC, Intel Xeon).", "search for a cluster's structures on the learned potential PET-OMat-S v1.0.0, 2 runs (109 to 110 atoms): 147 to 344 s each on 8 vCPUs (AMD EPYC, Intel Xeon).", "r²SCAN+rVV10 points of a first look at a cluster, in the DFT code, 9 runs (109 to 110 atoms): 76 to 312 s each on 8 vCPUs (AMD EPYC, AMD EPYC 9755, Intel Xeon).", "r²SCAN+rVV10 points of a first look at a cluster (first steps chosen on PET-MAD-S v1.6.0, corrected to them), in the DFT code, 6 runs (109 to 110 atoms): 103 to 311 s each on 8 vCPUs (AMD EPYC, Intel Xeon).", "r²SCAN+rVV10 points of a first look at a cluster (first steps chosen on PET-OMat-S v1.0.0, corrected to them), in the DFT code, 6 runs (109 to 110 atoms): 173 to 331 s each on 8 vCPUs (AMD EPYC, AMD EPYC 9755, Intel Xeon).", "r²SCAN+rVV10 points that relax a cluster (first steps chosen on PET-MAD-S v1.6.0, corrected to them), in the DFT code, 2 runs (110 atoms): 100 to 136 s each on 8 vCPUs (AMD EPYC).", "r²SCAN+rVV10 points that relax a cluster (first steps chosen on PET-OMat-S v1.0.0, corrected to them), in the DFT code (110 atoms): 888 s on 8 vCPUs (AMD EPYC).", "r²SCAN+rVV10 points that relax a cluster, with the search for lower states (first steps chosen on PET-MAD-S v1.6.0, corrected to them), in the DFT code, 3 runs (110 atoms): 1,177 to 6,187 s each on 32 vCPUs (AMD EPYC 9755, Intel Xeon).", "r²SCAN+rVV10 points that relax a cluster, with the search for lower states, in the DFT code, 5 runs (110 atoms): 1,156 to 5,079 s each on 32 vCPUs (AMD EPYC 9755, Intel Xeon).", "r²SCAN+rVV10 points that relax a cluster, with the search for lower states (first steps chosen on PET-OMat-S v1.0.0, corrected to them), in the DFT code, 3 runs (109 to 110 atoms): 1,611 to 2,661 s each on 32 vCPUs (AMD EPYC 9755, Intel Xeon).", "RPBE points that relax a cluster, with the search for lower states (first steps chosen on PET-OMat-S v1.0.0, corrected to them), in the DFT code, 2 runs (109 to 110 atoms): 847 to 1,080 s each on 32 vCPUs (AMD EPYC 9755).", "PBEsol points that relax a cluster, with the search for lower states (first steps chosen on PET-OMat-S v1.0.0, corrected to them), in the DFT code, 2 runs (109 to 110 atoms): 306 to 957 s each on 32 vCPUs (AMD EPYC, AMD EPYC 9755).", "r²SCAN+rVV10 single points of a cluster lifted off its slab, with the search for lower states, in the DFT code, 2 runs (2 atoms): 142 to 312 s each on 8 vCPUs (Intel Xeon).", "RPBE points that relax a cluster, with the search for lower states (first steps chosen on PET-MAD-S v1.6.0, corrected to them), in the DFT code (110 atoms): 1,772 s on 32 vCPUs (AMD EPYC 9755).", "PBEsol points that relax a cluster, with the search for lower states (first steps chosen on PET-MAD-S v1.6.0, corrected to them), in the DFT code (110 atoms): 1,727 s on 32 vCPUs (AMD EPYC 9755).", "r²SCAN+rVV10 relaxation of a clean slab (108 atoms): 559 s on 16 vCPUs (AMD EPYC).", "test of whether clusters break a slab's bonds, on the learned potential PET-MAD-S v1.6.0 (112 atoms): 593 s on 4 vCPUs (AMD EPYC).", "test of whether clusters break a slab's bonds, on the learned potential PET-OMat-S v1.0.0 (112 atoms): 209 s on 4 vCPUs (AMD EPYC).", "drawing of a cluster's random starts, 14 runs (109 to 114 atoms): 1 to 3 s each on 4 vCPUs (AMD EPYC, Intel Xeon).", "RPBE relaxation of a clean slab, 2 runs (108 atoms): 32 to 301 s each on 16 vCPUs (AMD EPYC).", "PBEsol relaxation of a clean slab, 2 runs (108 atoms): 33 to 298 s each on 16 vCPUs (AMD EPYC).", "r²SCAN+rVV10 single point of a clean slab, with the search for lower states, in the DFT code (108 atoms): 525 s on 16 vCPUs (AMD EPYC).", "r²SCAN+rVV10 states of a free atom in the DFT code (1 atoms): 64 s on 8 vCPUs (AMD EPYC).", "r²SCAN+rVV10 relaxation of a bulk metal in the DFT code (1 atoms): 18 s on 8 vCPUs (AMD EPYC).", "RPBE single point of a clean slab, with the search for lower states, in the DFT code (108 atoms): 273 s on 16 vCPUs (AMD EPYC).", "RPBE states of a free atom in the DFT code (1 atoms): 22 s on 8 vCPUs (AMD EPYC).", "RPBE relaxation of a bulk metal in the DFT code (1 atoms): 14 s on 8 vCPUs (AMD EPYC).", "PBEsol single point of a clean slab, with the search for lower states, in the DFT code (108 atoms): 321 s on 16 vCPUs (AMD EPYC).", "PBEsol states of a free atom in the DFT code (1 atoms): 22 s on 8 vCPUs (AMD EPYC).", "PBEsol relaxation of a bulk metal in the DFT code (1 atoms): 12 s on 8 vCPUs (AMD EPYC)."]}